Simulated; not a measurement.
{"series": "Interstitial B at the 1/2⟨111⟩ screw dislocation in bcc elements", "what_changes": "the host", "about": "These values are gathered from the members' own records, and the series may have further members that aren't given here. A pair of members is compared in the methods that have both. The methods disagree on it if two put it in opposite orders, each by more than any stated margin, and it's otherwise too close to tell if one is within that margin. Signs are counted likewise. A percentage is null where the mean size is within the margin. Agreement between methods doesn't show that they're right.", "quantities": [{"quantity": "the binding energy at the best place found, in eV (positive for attraction)", "methods_and_checks": ["Plane-wave PAW DFT, on periodic arrays of dislocations 1 to 4 nm apart. PBEsol relaxed the structures, or RPBE those of Fe, Co and Ni, and the other methods are single points. This kind of calculation narrowly missed its check against measurements. r²SCAN gave 9 of 13 bindings within a factor of 1.5 (median error 18%), while H in Al, N in Fe, O in Ta and Ag in Al were 36 to 70% too weak. Differences between like cases had 13 of 16 signs right, but a median error of 53%, where 50% was allowed. That covers only the hosts Al, Fe, Ni, Cu, Ag, Ta and W."], "members": [{"member": "Fe", "note": "Its record lists doubts.", "RPBE": 1.14, "r²SCAN": 1.0}, {"member": "Nb", "PBEsol": 0.58, "r²SCAN": 0.49, "RPBE": 0.51}, {"member": "Mo", "PBEsol": 1.86, "r²SCAN": 1.81, "RPBE": 1.7}, {"member": "Ta", "PBEsol": 0.69, "r²SCAN": 0.68, "RPBE": 0.65}, {"member": "W", "PBEsol": 2.15, "r²SCAN": 2.12, "RPBE": 1.99}], "agreement": {"margin": 0.03, "r²SCAN against RPBE": {"on_each_member's_sign": {"agree": 5, "disagree": 0}, "on_each_pair's_order": {"agree": 10, "disagree": 0}, "mean_difference": 0.022, "mean_absolute_difference_as_percent_of_the_mean_size": 7.2, "mean_absolute_difference_in_changes_between_members_as_percent_of_their_mean_size": 16.7}, "PBEsol against RPBE": {"on_each_member's_sign": {"agree": 4, "disagree": 0}, "on_each_pair's_order": {"agree": 6, "disagree": 0}, "mean_difference": 0.107, "mean_absolute_difference_as_percent_of_the_mean_size": 8.9, "mean_absolute_difference_in_changes_between_members_as_percent_of_their_mean_size": 8.2}}}]}